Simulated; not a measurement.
{"formula": "ZrMn4Pt15", "space_group": "P4/mmm", "property": "plasma frequency and Fermi velocity", "method": {"name": "r²SCAN", "program": "The DFT code and BoltzTraP2 26.3.1", "known_error": "In our tests on 28 metals, its plasma frequencies missed the measured ones by 13% in the median and were mostly too high, most of all in the magnets Fe and FeSn, at 1.7 and 2.6 times the measured."}, "notes": ["BoltzTraP2 interpolated the bands from 468 irreducible k-points. The sums over the Fermi surface are at 300 K, without spin–orbit coupling. The plasma frequency is Drude's, unscreened. All electrons are taken to have one mean free path λ, which isn't calculated. Correlations that make electrons heavier are left out.", "These are the figures of the magnetic order that is given, and can change much with that order.", "The remaining notes are on the crystal's structure and ground state.", "r²SCAN can give a metal moments that are too large, or that the real one lacks, and can choose the wrong order."], "values": {"plasma_frequency_eV": 4.05, "rms_fermi_velocity_1e5_m_per_s": 3.68, "resistivity_times_mean_free_path_1e-16_ohm_m2": 12.7, "lowest_plasma_frequency_eV": 3.4, "highest_plasma_frequency_eV": 4.33, "resistivity_times_mean_free_path_along_best_axis_1e-16_ohm_m2": 11.3, "resistivity_times_mean_free_path_along_worst_axis_1e-16_ohm_m2": 17.3, "spin_polarisation_of_current_percent": 5}, "structure": {"cell": {"a": 3.936, "c": 19.647}, "sites": [["Zr", "1a", 0, 0, 0], ["Mn", "2g", 0, 0, 0.205], ["Mn", "2g", 0, 0, 0.4012], ["Pt", "1c", 0.5, 0.5, 0], ["Pt", "2e", 0, 0.5, 0.5], ["Pt", "2h", 0.5, 0.5, 0.203], ["Pt", "2h", 0.5, 0.5, 0.4012], ["Pt", "4i", 0, 0.5, 0.1034], ["Pt", "4i", 0, 0.5, 0.3025]], "relaxed_in": "r²SCAN", "starting_structure": "a guess, made by putting other elements into a known structure and scaling its cell"}, "ground_state": {"method": "r²SCAN", "program": "dft", "energy_above_hull_meV_per_atom": 4, "magnetic_order": "ferromagnetic"}, "notes_on_the_results": {"notes": ["The plasma frequency is 4.33 eV in the ab plane and 3.40 along c, with a root mean square of 4.05.", "The resistivity times λ is 11.3 × 10⁻¹⁶ Ω m² in the ab plane and 17.3 along c, with a harmonic mean of 12.7.", "The mean plasma frequency is 2.94 eV for the majority spin and 2.78 eV for the minority spin, which add in squares. In these sums the two spins have 0.42 and 0.28 states per eV and atom, with root-mean-square velocities of 3.44 and 4.02 × 10⁵ m/s. With one relaxation time, the current's spin polarisation is 5%, in favour of the majority spin."]}, "run_times": {"this_property": ["r²SCAN single point with band energies, 12 runs (20 atoms, 784 k-points, spin-polarised): from 51 s (bands at 156 k-points) to 3.6 min (bands at 160 k-points) on 16 vCPUs, summing to 27 min.", "BoltzTraP2, band interpolation and Boltzmann transport, 4 runs (20 atoms): from 7 s (29 bands, 44 irreducible k-points) to 10 s (29 bands, 468 irreducible k-points) on 4 vCPUs (AMD EPYC), summing to 32 s.", "Together these used 7.3 vCPU-hours."]}}